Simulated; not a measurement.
{"subject": "Diffusion of Si along the Σ5 (310)[001] symmetric tilt boundary of Cu (fcc)", "series": ["Solutes and the host's own atoms diffusing along the Σ5 (310)[001] symmetric tilt boundary of Cu (fcc), in which the moving element changes", "Diffusion of Si along grain boundaries of Cu (fcc), in which the boundary changes", "Diffusion of Si along the Σ5 (310)[001] symmetric tilt boundary of metals, in which the host changes"], "method": "Plane-wave PAW r²SCAN, at a cutoff of 450 eV, with no spin–orbit coupling, zero-point energy, tunnelling or entropy. The periodic cell has 160 sites and one defect, 9.1 Å from its images. Its size is fixed, as are the atoms at its second boundary, 11.6 Å away. The perfect crystal's cell has 108 sites, and meshes that are about as dense. A learned potential proposed the defect's forms and the hops between them, some of several atoms at once, within about 4.5 Å of the boundary. An optimiser of ours then relaxed on r²SCAN's forces the forms that might be lowest, and the forms and saddles of the lowest routes, aiming at 0.03 eV/Å, on 4 k-points and with a Gaussian smearing of 0.25 eV. Those runs had no spin. It passed by those of the host's hops that the potential, corrected by the case's DFT results, put about 0.3 eV or more under their route's top. Each relaxed hop was traced from end to end, in steps that move no atom by more than about 1 Å, so a short one may have no points but its ends and its top. No frequencies were calculated. Each energy is a single point on 32 k-points, with a search for lower electronic states, extrapolated from a smearing of 0.15 eV. There the program solves a few k-points and interpolates to the rest, and the search's trials take a coarser mesh. The other methods are such single points on r²SCAN's deciding structures, on 32 k-points, scaled to their own volume of Cu: PBEsol (360 eV, lengths × 0.9964) and RPBE (360 eV, lengths × 1.0269). Lengths, charges and moments are r²SCAN's. A route is a chain of hops that carries Si on without end, at least partly along the named direction, and its migration barrier is its highest point over that defect's lowest form. A guest and its vacancy or extra atom travel together, within about half the cell's width, so routes on which they part are left out. Each activation energy counts from the lowest state in its own cell, so where the boundary binds the mover it can have a higher one than the crystal and still carry more. An activation energy adds the cost of forming that defect from the lowest state of Si in the same cell, with the host's atoms taken from or given to the perfect crystal.", "known_errors": "In random cases without a gap, a second search, twice as hard and on another potential, changed the easiest direction's value by 0.03 eV on average (2% of the mean value), and by over 0.1 eV in 4 of 32, and the other direction's by 0.02 eV on average (1% of the mean value), and by over 0.1 eV in 3 of 32. In tests, mostly of metals' grain boundaries, a new search in a cell of about twice the area changed the easiest direction's value by 0.15 eV on average (8% of the mean value), and by over 0.1 eV in 7 of 12, and the other direction's by 0.13 eV on average (6% of the mean value), and by over 0.1 eV in 3 of 11. One ordered boundary or interface at 0 K isn't a real one, which is more disordered and has many routes.", "lab_check": "This sort missed its lab check, of activation energies in metals. Differences between guests in one metal were off by 0.41 eV, or 148% of their measured size. Differences between metals' self-diffusion were off by 0.50 eV, or 54% of their measured size. Most guests' measurements are of the triple product, which includes segregation, and were compared with the route's top over the guest in the perfect crystal. The median of three of our higher-energy boundaries stood for a polycrystal. Each was taken in its easiest direction, though a real polycrystal needs the harder ones too.", "clean_boundary": {"method": "r²SCAN", "crystal": "fcc", "sigma": 5, "disorientation_deg": 36.87, "energy_J_m2": 0.972, "excess_volume_A": 0.33, "work_of_separation_J_m2": 2.82, "roomiest_hole_radius_A": 2.03, "roomiest_hole_radius_in_the_bulk_A": 1.79, "repeat_in_coincidence_cells": 1, "found_by": "A search of 1,189 trials on interatomic potentials, ranked by the learned PET-MAD, varied the grains' slide, the boundary's number of atoms and its repeat, at the crystal's composition. r²SCAN relaxed the lowest candidates, and this is the lowest of those that ended soundly, or the simplest that ties with it."}, "in_the_perfect_crystal": [{"defect": "Si on a site", "searched": {"PET-MAD": {"starts": 5, "forms": 1}, "r²SCAN": {"forms": 1}}, "forms": [{"form": "A", "Si": {"neighbours_A": {"Cu": [2.52, 2.52, 2.52, 2.52, 2.52, 2.52, 2.52, 2.52, 2.52, 2.52, 2.52, 2.52]}, "next_atom_beyond_those_A": 3.6, "Voronoi_volume_A3": 11.3, "from_the_nearest_Cu_site_A": 0.0, "Bader_charge_e": 0.1}, "over_the_lowest_form_eV": {"r²SCAN": 0.0}}], "lowest_form_over_the_lowest_state_of_Si_here_eV": {"r²SCAN": 0.0, "PBEsol": 0.0, "RPBE": 0.0}}, {"defect": "Si in place of Cu, with one Cu vacancy", "searched": {"PET-MAD": {"starts": 20, "forms": 6, "paths": 10}, "r²SCAN": {"forms": 3, "paths": 2}}, "forms": [{"form": "A", "Si": {"neighbours_A": {"Cu": [2.48, 2.48, 2.48, 2.48, 2.51, 2.52, 2.52, 2.52, 2.52, 2.52, 2.53]}, "next_atom_beyond_those_A": 3.58, "Voronoi_volume_A3": 11.9, "from_the_nearest_Cu_site_A": 0.01, "Bader_charge_e": 0.11}, "emptiest_Cu_site_before_it_was_emptied": {"neighbours_A": {"Cu": [2.53, 2.53, 2.53, 2.53, 2.53, 2.53, 2.53, 2.53, 2.53, 2.53, 2.53, 2.53]}, "next_atom_beyond_those_A": 3.58, "Voronoi_volume_A3": 11.4}, "nearest_atom_to_that_site_now_A": 2.47, "Si_to_that_A": 2.52, "over_the_lowest_form_eV": {"r²SCAN": 0.0}}, {"form": "B", "Si": {"neighbours_A": {"Cu": [2.5, 2.5, 2.5, 2.5, 2.51, 2.51, 2.52, 2.52, 2.53, 2.53, 2.53, 2.53]}, "next_atom_beyond_those_A": 3.6, "Voronoi_volume_A3": 11.3, "from_the_nearest_Cu_site_A": 0.03, "Bader_charge_e": 0.09}, "emptiest_Cu_site_before_it_was_emptied": {"neighbours_A": {"Cu": [2.53, 2.53, 2.53, 2.53, 2.53, 2.53, 2.53, 2.53, 2.53, 2.53, 2.53, 2.53]}, "next_atom_beyond_those_A": 3.58, "Voronoi_volume_A3": 11.4}, "nearest_atom_to_that_site_now_A": 2.49, "Si_to_that_A": 3.54, "over_the_lowest_form_eV": {"r²SCAN": 0.04}}], "lowest_form_over_the_lowest_state_of_Si_here_eV": {"r²SCAN": 1.04, "PBEsol": 1.14, "RPBE": 0.91}, "main_hops": [{"hop": 1, "between_forms": ["A", "A"], "atoms_that_move_A": [["Cu", 2.42]], "Cu_at_the_top": {"neighbours_A": {"Si": [2.29], "Cu": [2.33, 2.35, 2.36, 2.67, 2.67, 2.76, 2.76]}, "next_atom_beyond_those_A": 3.26, "Voronoi_volume_A3": 14.3, "Bader_charge_e": 0.02}, "top_over_its_two_ends_eV": {"r²SCAN": [0.69, 0.69]}, "top_over_the_lowest_form_eV": {"r²SCAN": 0.69}}, {"hop": 2, "between_forms": ["A", "A"], "atoms_that_move_A": [["Si", 2.52]], "Si_at_the_top": {"neighbours_A": {"Cu": [2.28, 2.29, 2.29, 2.29, 2.72, 2.72, 2.72, 2.73]}, "next_atom_beyond_those_A": 3.33, "Voronoi_volume_A3": 14.1, "Bader_charge_e": 0.31}, "top_over_its_two_ends_eV": {"r²SCAN": [0.77, 0.77]}, "top_over_the_lowest_form_eV": {"r²SCAN": 0.77}}], "lowest_route_in_any_direction": {"hops_in_a_repeat": 4, "repeat_A": 2.53, "highest_hop": 2, "migration_barrier_eV": {"r²SCAN": 0.77, "PBEsol": 0.73, "RPBE": 0.65}}}, {"defect": "Si as an interstitial, or on a site beside an interstitial Cu atom", "not_calculated": "The learned potential put this defect's forms, and any routes that it found, over 1 eV above another's."}], "at_the_boundary": [{"defect": "Si on a site", "searched": {"PET-MAD": {"starts": 25, "forms": 9}, "r²SCAN": {"forms": 2}}, "forms": [{"form": "A", "Si": {"height_A": 0.0, "neighbours_A": {"Cu": [2.38, 2.38, 2.4, 2.4, 2.4, 2.4, 2.5, 2.5, 2.53, 2.53]}, "next_atom_beyond_those_A": 3.46, "Voronoi_volume_A3": 11.0, "from_the_nearest_Cu_site_A": 0.01, "Bader_charge_e": 0.09}, "over_the_lowest_form_eV": {"r²SCAN": 0.0}}, {"form": "B", "Si": {"height_A": 1.17, "neighbours_A": {"Cu": [2.27, 2.41, 2.41, 2.41, 2.41, 2.49, 2.5, 2.51, 2.63, 2.64]}, "next_atom_beyond_those_A": 3.43, "Voronoi_volume_A3": 11.6, "from_the_nearest_Cu_site_A": 0.03, "Bader_charge_e": 0.16}, "over_the_lowest_form_eV": {"r²SCAN": 0.02}}], "lowest_form_over_the_lowest_state_of_Si_here_eV": {"r²SCAN": 0.0, "PBEsol": 0.0, "RPBE": 0.0}}, {"defect": "Si in place of Cu, with one Cu vacancy", "searched": {"PET-MAD": {"starts": 202, "forms": 170, "paths": 253}, "r²SCAN": {"forms": 19, "paths": 14, "further_tops_looked_at": 7}}, "forms": [{"form": "A", "Si": {"height_A": 0.01, "neighbours_A": {"Cu": [2.34, 2.34, 2.36, 2.36, 2.37, 2.37, 2.45, 2.48, 2.48]}, "next_atom_beyond_those_A": 3.4, "Voronoi_volume_A3": 10.9, "from_the_nearest_Cu_site_A": 0.13, "Bader_charge_e": 0.09}, "emptiest_Cu_site_before_it_was_emptied": {"height_A": 1.15, "neighbours_A": {"Cu": [2.29, 2.42, 2.44, 2.44, 2.44, 2.51, 2.52, 2.52, 2.65, 2.65]}, "next_atom_beyond_those_A": 3.43, "Voronoi_volume_A3": 11.9}, "nearest_atom_to_that_site_now_A": 1.82, "Si_to_that_A": 2.63, "over_the_lowest_form_eV": {"r²SCAN": 0.0}}, {"form": "B", "Si": {"height_A": 0.01, "neighbours_A": {"Cu": [2.35, 2.35, 2.39, 2.39, 2.4, 2.4, 2.52, 2.52, 2.54, 2.54]}, "next_atom_beyond_those_A": 3.45, "Voronoi_volume_A3": 11.0, "from_the_nearest_Cu_site_A": 0.04, "Bader_charge_e": 0.1}, "emptiest_Cu_site_before_it_was_emptied": {"height_A": 1.15, "neighbours_A": {"Cu": [2.29, 2.42, 2.44, 2.44, 2.44, 2.51, 2.52, 2.52, 2.65, 2.65]}, "next_atom_beyond_those_A": 3.43, "Voronoi_volume_A3": 11.9}, "nearest_atom_to_that_site_now_A": 1.94, "Si_to_that_A": 3.57, "over_the_lowest_form_eV": {"r²SCAN": 0.11}}, {"form": "C", "Si": {"height_A": 1.64, "neighbours_A": {"Cu": [2.35, 2.37, 2.43, 2.45, 2.47, 2.48, 2.5, 2.51, 2.52]}, "next_atom_beyond_those_A": 2.97, "Voronoi_volume_A3": 12.5, "from_the_nearest_Cu_site_A": 0.08, "Bader_charge_e": 0.18}, "emptiest_Cu_site_before_it_was_emptied": {"height_A": 1.15, "neighbours_A": {"Cu": [2.29, 2.42, 2.44, 2.44, 2.44, 2.51, 2.52, 2.52, 2.65, 2.65]}, "next_atom_beyond_those_A": 3.43, "Voronoi_volume_A3": 11.9}, "nearest_atom_to_that_site_now_A": 1.98, "Si_to_that_A": 2.54, "over_the_lowest_form_eV": {"r²SCAN": 0.35}}, {"form": "D", "Si": {"height_A": 1.17, "neighbours_A": {"Cu": [2.26, 2.38, 2.39, 2.39, 2.39, 2.43, 2.49, 2.59, 2.65]}, "next_atom_beyond_those_A": 3.4, "Voronoi_volume_A3": 12.2, "from_the_nearest_Cu_site_A": 0.04, "Bader_charge_e": 0.18}, "emptiest_Cu_site_before_it_was_emptied": {"height_A": 1.56, "neighbours_A": {"Cu": [2.43, 2.43, 2.52, 2.52, 2.53, 2.53, 2.53, 2.55, 2.55, 2.56, 2.82, 3.13]}, "next_atom_beyond_those_A": 3.55, "Voronoi_volume_A3": 12.2}, "nearest_atom_to_that_site_now_A": 2.14, "Si_to_that_A": 2.56, "over_the_lowest_form_eV": {"r²SCAN": 0.41}}, {"form": "E", "Si": {"height_A": 0.79, "neighbours_A": {"Cu": [2.29, 2.32, 2.38, 2.39, 2.44, 2.47, 2.59, 2.66, 2.87]}, "next_atom_beyond_those_A": 3.27, "Voronoi_volume_A3": 13.1, "from_the_nearest_Cu_site_A": 1.32, "Bader_charge_e": 0.22}, "emptiest_Cu_site_before_it_was_emptied": {"height_A": 1.15, "neighbours_A": {"Cu": [2.29, 2.42, 2.44, 2.44, 2.44, 2.51, 2.52, 2.52, 2.65, 2.65]}, "next_atom_beyond_those_A": 3.43, "Voronoi_volume_A3": 11.9}, "nearest_atom_to_that_site_now_A": 1.68, "Si_to_that_A": 1.68, "over_the_lowest_form_eV": {"r²SCAN": 0.47}}, {"form": "F", "Si": {"height_A": 0.1, "neighbours_A": {"Cu": [2.35, 2.35, 2.39, 2.46, 2.46, 2.47, 2.47, 2.54, 2.69]}, "next_atom_beyond_those_A": 3.18, "Voronoi_volume_A3": 12.5, "from_the_nearest_Cu_site_A": 0.22, "Bader_charge_e": 0.1}, "emptiest_Cu_site_before_it_was_emptied": {"height_A": 2.1, "neighbours_A": {"Cu": [2.41, 2.42, 2.51, 2.51, 2.53, 2.53, 2.55, 2.55, 2.55, 2.55, 2.83, 2.83]}, "next_atom_beyond_those_A": 3.56, "Voronoi_volume_A3": 11.8}, "nearest_atom_to_that_site_now_A": 2.19, "Si_to_that_A": 2.23, "over_the_lowest_form_eV": {"r²SCAN": 0.51}}, {"form": "G", "Si": {"height_A": 1.68, "neighbours_A": {"Cu": [2.37, 2.37, 2.39, 2.4, 2.4, 2.43, 2.43, 2.49, 2.5, 2.76]}, "next_atom_beyond_those_A": 3.28, "Voronoi_volume_A3": 11.4, "from_the_nearest_Cu_site_A": 0.24, "Bader_charge_e": 0.19}, "emptiest_Cu_site_before_it_was_emptied": {"height_A": 2.71, "neighbours_A": {"Cu": [2.44, 2.44, 2.5, 2.51, 2.51, 2.52, 2.52, 2.54, 2.56, 2.56, 2.56, 2.89]}, "next_atom_beyond_those_A": 3.55, "Voronoi_volume_A3": 11.6}, "nearest_atom_to_that_site_now_A": 1.99, "Si_to_that_A": 2.71, "over_the_lowest_form_eV": {"r²SCAN": 0.53}}, {"form": "H", "Si": {"height_A": 2.01, "neighbours_A": {"Cu": [2.36, 2.41, 2.41, 2.53, 2.53, 2.56, 2.57, 2.57, 2.58, 2.75, 2.76]}, "next_atom_beyond_those_A": 3.59, "Voronoi_volume_A3": 12.3, "from_the_nearest_Cu_site_A": 0.09, "Bader_charge_e": 0.1}, "emptiest_Cu_site_before_it_was_emptied": {"height_A": 0.0, "neighbours_A": {"Cu": [2.41, 2.41, 2.43, 2.43, 2.43, 2.43, 2.51, 2.51, 2.56, 2.56]}, "next_atom_beyond_those_A": 3.46, "Voronoi_volume_A3": 11.4}, "nearest_atom_to_that_site_now_A": 2.22, "Si_to_that_A": 2.35, "over_the_lowest_form_eV": {"r²SCAN": 0.57}}, {"form": "I", "Si": {"height_A": 2.15, "neighbours_A": {"Cu": [2.35, 2.39, 2.48, 2.48, 2.49, 2.5, 2.51, 2.53, 2.54, 2.58, 2.96, 3.03]}, "next_atom_beyond_those_A": 3.53, "Voronoi_volume_A3": 11.7, "from_the_nearest_Cu_site_A": 0.07, "Bader_charge_e": 0.15}, "emptiest_Cu_site_before_it_was_emptied": {"height_A": 0.0, "neighbours_A": {"Cu": [2.41, 2.41, 2.43, 2.43, 2.43, 2.43, 2.51, 2.51, 2.56, 2.56]}, "next_atom_beyond_those_A": 3.46, "Voronoi_volume_A3": 11.4}, "nearest_atom_to_that_site_now_A": 2.27, "Si_to_that_A": 4.3, "over_the_lowest_form_eV": {"r²SCAN": 0.62}}, {"form": "J", "Si": {"height_A": 2.19, "neighbours_A": {"Cu": [2.36, 2.39, 2.46, 2.48, 2.48, 2.49, 2.49, 2.5, 2.53, 2.55]}, "next_atom_beyond_those_A": 3.03, "Voronoi_volume_A3": 11.6, "from_the_nearest_Cu_site_A": 0.12, "Bader_charge_e": 0.15}, "emptiest_Cu_site_before_it_was_emptied": {"height_A": 2.1, "neighbours_A": {"Cu": [2.41, 2.42, 2.51, 2.51, 2.53, 2.53, 2.55, 2.55, 2.55, 2.55, 2.83, 2.83]}, "next_atom_beyond_those_A": 3.56, "Voronoi_volume_A3": 11.8}, "nearest_atom_to_that_site_now_A": 2.1, "Si_to_that_A": 3.63, "over_the_lowest_form_eV": {"r²SCAN": 0.75}}], "lowest_form_over_the_lowest_state_of_Si_here_eV": {"r²SCAN": 0.52, "PBEsol": 0.57, "RPBE": 0.42}, "main_hops": [{"hop": 1, "between_forms": ["E", "D"], "atoms_that_move_A": [["Si", 1.72]], "Si_at_the_top": {"height_A": 1.09, "neighbours_A": {"Cu": [2.27, 2.28, 2.33, 2.39, 2.48, 2.67, 2.68]}, "next_atom_beyond_those_A": 2.87, "Voronoi_volume_A3": 13.5, "Bader_charge_e": 0.23}, "top_over_its_two_ends_eV": {"r²SCAN": [0.21, 0.28]}, "top_over_the_lowest_form_eV": {"r²SCAN": 0.69}}, {"hop": 2, "between_forms": ["C", "G"], "atoms_that_move_A": [["Cu", 1.89]], "Cu_at_the_top": {"height_A": 1.82, "neighbours_A": {"Cu": [2.32, 2.41, 2.43, 2.53, 2.77, 2.81, 2.85], "Si": [2.37]}, "next_atom_beyond_those_A": 3.08, "Voronoi_volume_A3": 14.3, "Bader_charge_e": 0.01}, "top_over_its_two_ends_eV": {"r²SCAN": [0.37, 0.19]}, "top_over_the_lowest_form_eV": {"r²SCAN": 0.72}}, {"hop": 3, "between_forms": ["H", "F"], "atoms_that_move_A": [["Si", 2.16]], "Si_at_the_top": {"height_A": 1.04, "neighbours_A": {"Cu": [2.32, 2.32, 2.35, 2.38, 2.38]}, "next_atom_beyond_those_A": 2.93, "Voronoi_volume_A3": 14.0, "Bader_charge_e": 0.21}, "top_over_its_two_ends_eV": {"r²SCAN": [0.32, 0.39]}, "top_over_the_lowest_form_eV": {"r²SCAN": 0.89}}, {"hop": 4, "between_forms": ["one that isn't listed", "one that isn't listed"], "atoms_that_move_A": [["Cu", 2.04]], "Cu_at_the_top": {"height_A": 1.87, "neighbours_A": {"Cu": [2.31, 2.4, 2.41, 2.45, 2.54, 2.71, 2.8, 2.8]}, "next_atom_beyond_those_A": 3.08, "Voronoi_volume_A3": 14.2, "Bader_charge_e": 0.05}, "top_over_the_lowest_form_eV": {"r²SCAN": 0.92}}, {"hop": 5, "between_forms": ["I", "J"], "atoms_that_move_A": [["Cu", 1.99]], "Cu_at_the_top": {"height_A": 0.98, "neighbours_A": {"Cu": [2.38, 2.39, 2.45, 2.47, 2.47]}, "next_atom_beyond_those_A": 2.93, "Voronoi_volume_A3": 14.6, "Bader_charge_e": 0.05}, "top_over_its_two_ends_eV": {"r²SCAN": [0.38, 0.25]}, "top_over_the_lowest_form_eV": {"r²SCAN": 0.99}}], "lowest_route_along_[001]": {"hops_in_a_repeat": 8, "repeat_A": {"[001]": 3.58, "[1-30]": 0.0}, "highest_hop": 2, "migration_barrier_eV": {"r²SCAN": 0.72, "PBEsol": 0.73, "RPBE": 0.64}}, "lowest_route_along_[1-30]": {"hops_in_a_repeat": 23, "repeat_A": {"[001]": 0.0, "[1-30]": 5.65}, "highest_hop": 5, "migration_barrier_eV": {"r²SCAN": 0.99, "PBEsol": 0.99, "RPBE": 0.89}}}, {"defect": "Si as an interstitial, or on a site beside an interstitial Cu atom", "searched": {"PET-MAD": {"starts": 139, "forms": 43, "paths": 305}, "r²SCAN": {"forms": 9, "paths": 8, "further_tops_looked_at": 5}}, "forms": [{"form": "A", "Si": {"height_A": 0.0, "neighbours_A": {"Cu": [2.27, 2.27, 2.29, 2.31, 2.32, 2.32, 2.32, 2.47, 2.47, 2.85, 2.85]}, "next_atom_beyond_those_A": 3.74, "Voronoi_volume_A3": 9.9, "from_the_nearest_Cu_site_A": 2.01, "Bader_charge_e": 0.29}, "over_the_lowest_form_eV": {"r²SCAN": 0.0}}, {"form": "B", "Si": {"height_A": 0.0, "neighbours_A": {"Cu": [2.37, 2.38, 2.38, 2.42, 2.43, 2.43, 2.43, 2.45, 2.45, 2.53]}, "next_atom_beyond_those_A": 3.46, "Voronoi_volume_A3": 10.9, "from_the_nearest_Cu_site_A": 0.12, "Bader_charge_e": 0.12}, "Cu_atom_farthest_off_a_site": {"height_A": 0.01, "neighbours_A": {"Cu": [2.31, 2.31, 2.31, 2.34, 2.34, 2.34, 2.34, 2.51, 2.53, 2.76, 2.78]}, "next_atom_beyond_those_A": 3.76, "Voronoi_volume_A3": 10.3, "from_the_nearest_Cu_site_A": 1.95}, "Si_to_that_A": 4.3, "host_atoms_well_off_their_sites": 1, "over_the_lowest_form_eV": {"r²SCAN": 0.06}}, {"form": "C", "Si": {"height_A": 1.19, "neighbours_A": {"Cu": [2.3, 2.32, 2.33, 2.38, 2.4, 2.44, 2.48, 2.51, 2.57]}, "next_atom_beyond_those_A": 2.86, "Voronoi_volume_A3": 11.3, "from_the_nearest_Cu_site_A": 0.2, "Bader_charge_e": 0.23}, "Cu_atom_farthest_off_a_site": {"height_A": 0.09, "neighbours_A": {"Si": [2.3], "Cu": [2.31, 2.32, 2.34, 2.35, 2.36, 2.37, 2.53, 2.55, 2.64, 2.88]}, "next_atom_beyond_those_A": 3.69, "Voronoi_volume_A3": 10.3, "from_the_nearest_Cu_site_A": 1.95}, "Si_to_that_A": 2.3, "host_atoms_well_off_their_sites": 1, "over_the_lowest_form_eV": {"r²SCAN": 0.17}}, {"form": "D", "Si": {"height_A": 1.29, "neighbours_A": {"Cu": [2.17, 2.26, 2.27, 2.27, 2.27, 2.47, 2.48, 2.48, 2.48, 2.65]}, "next_atom_beyond_those_A": 3.52, "Voronoi_volume_A3": 10.0, "from_the_nearest_Cu_site_A": 1.36, "Bader_charge_e": 0.37}, "host_atoms_well_off_their_sites": 1, "over_the_lowest_form_eV": {"r²SCAN": 0.64}}, {"form": "E", "Si": {"height_A": 0.34, "neighbours_A": {"Cu": [2.51, 2.52, 2.55, 2.56, 2.56, 2.59, 2.6, 2.69, 2.71, 2.71]}, "next_atom_beyond_those_A": 3.25, "Voronoi_volume_A3": 13.8, "from_the_nearest_Cu_site_A": 0.37, "Bader_charge_e": 0.1}, "Cu_atom_farthest_off_a_site": {"height_A": 0.09, "neighbours_A": {"Cu": [2.3, 2.32, 2.33, 2.34, 2.34, 2.34, 2.34, 2.54, 2.54, 2.64, 2.94]}, "next_atom_beyond_those_A": 3.72, "Voronoi_volume_A3": 10.3, "from_the_nearest_Cu_site_A": 1.97}, "Si_to_that_A": 3.83, "host_atoms_well_off_their_sites": 1, "over_the_lowest_form_eV": {"r²SCAN": 0.76}}], "lowest_form_over_the_lowest_state_of_Si_here_eV": {"r²SCAN": 0.21, "PBEsol": 0.21, "RPBE": 0.12}, "main_hops": [{"hop": 1, "between_forms": ["C", "C"], "atoms_that_move_A": [["Cu", 2.07], ["Cu", 2.07]], "Cu_at_the_top": {"height_A": 0.49, "neighbours_A": {"Si": [2.27], "Cu": [2.32, 2.35, 2.42, 2.46, 2.47, 2.53, 2.59, 2.81, 2.84]}, "next_atom_beyond_those_A": 3.02, "Voronoi_volume_A3": 11.8, "Bader_charge_e": -0.11}, "top_over_its_two_ends_eV": {"r²SCAN": [0.3, 0.3]}, "top_over_the_lowest_form_eV": {"r²SCAN": 0.46}}, {"hop": 2, "between_forms": ["A", "C"], "atoms_that_move_A": [["Si", 2.03], ["Cu", 2.02]], "Si_at_the_top": {"height_A": 0.54, "neighbours_A": {"Cu": [2.26, 2.26, 2.32, 2.35, 2.44, 2.45, 2.48, 2.64, 2.81]}, "next_atom_beyond_those_A": 2.84, "Voronoi_volume_A3": 11.4, "Bader_charge_e": 0.25}, "top_over_its_two_ends_eV": {"r²SCAN": [0.47, 0.3]}, "top_over_the_lowest_form_eV": {"r²SCAN": 0.47}}, {"hop": 3, "between_forms": ["one that isn't listed", "one that isn't listed"], "atoms_that_move_A": [["Si", 1.49], ["Cu", 1.48], ["Cu", 1.17]], "Si_at_the_top": {"height_A": 1.19, "neighbours_A": {"Cu": [2.32, 2.33, 2.34, 2.36, 2.38, 2.48, 2.65, 2.66]}, "next_atom_beyond_those_A": 2.95, "Voronoi_volume_A3": 12.0, "Bader_charge_e": 0.25}, "top_over_the_lowest_form_eV": {"r²SCAN": 0.93}}, {"hop": 4, "between_forms": ["A", "one that isn't listed"], "atoms_that_move_A": [["Cu", 2.57], ["Cu", 1.95], ["Si", 1.91]], "Si_at_the_top": {"height_A": 0.53, "neighbours_A": {"Cu": [2.23, 2.31, 2.31, 2.33, 2.48, 2.49, 2.67, 2.68, 2.81]}, "next_atom_beyond_those_A": 3.08, "Voronoi_volume_A3": 12.2, "Bader_charge_e": 0.31}, "top_over_the_lowest_form_eV": {"r²SCAN": 0.99}}, {"hop": 5, "between_forms": ["D", "E"], "atoms_that_move_A": [["Cu", 2.68], ["Cu", 2.24], ["Si", 1.11]], "Si_at_the_top": {"height_A": 0.82, "neighbours_A": {"Cu": [2.18, 2.31, 2.41, 2.41, 2.41, 2.41, 2.48, 2.7, 2.71]}, "next_atom_beyond_those_A": 2.92, "Voronoi_volume_A3": 11.7, "Bader_charge_e": 0.33}, "top_over_its_two_ends_eV": {"r²SCAN": [0.39, 0.27]}, "top_over_the_lowest_form_eV": {"r²SCAN": 1.02}}], "lowest_route_along_[001]": {"hops_in_a_repeat": 3, "repeat_A": {"[001]": 3.58, "[1-30]": 0.0}, "highest_hop": 2, "migration_barrier_eV": {"r²SCAN": 0.47, "PBEsol": 0.44, "RPBE": 0.44}}, "lowest_route_along_[1-30]": {"hops_in_a_repeat": 7, "repeat_A": {"[001]": 0.0, "[1-30]": 5.65}, "highest_hop": 5, "migration_barrier_eV": {"r²SCAN": 1.02, "PBEsol": 1.02, "RPBE": 0.93}}}], "result": {"in the perfect crystal": {"carried_in_r²SCAN_by": "Si in place of Cu, with one Cu vacancy", "activation_energy_eV": {"r²SCAN": 1.82, "PBEsol": 1.87, "RPBE": 1.56}}, "along [001]": {"carried_in_r²SCAN_by": "Si as an interstitial, or on a site beside an interstitial Cu atom", "activation_energy_eV": {"r²SCAN": 0.68, "PBEsol": 0.65, "RPBE": 0.57}}, "along [1-30]": {"carried_in_r²SCAN_by": "Si as an interstitial, or on a site beside an interstitial Cu atom", "activation_energy_eV": {"r²SCAN": 1.23, "PBEsol": 1.22, "RPBE": 1.05}}, "segregation_energy_eV_negative_if_bound": {"r²SCAN": -0.35, "PBEsol": -0.34, "RPBE": -0.31}, "easiest_top_over_the_lowest_state_in_the_perfect_crystal_eV": {"r²SCAN": 0.33, "PBEsol": 0.31, "RPBE": 0.25}, "easiest_direction_less_the_perfect_crystal_eV": {"r²SCAN": -1.14, "PBEsol": -1.22, "RPBE": -0.99}, "agreement": "The methods agree on the sign. In r²SCAN, PBEsol and RPBE the activation energy is lower along the boundary. They span 0.23 eV, or 19% of the largest.", "with_the_segregation_energy_counted": {"about": "That difference plus the segregation energy is the change in the activation energy of the flux of Si, while it's dilute and in equilibrium with the perfect crystal. A strongly bound one soon fills its sites, and then gains less.", "easiest_direction_less_the_perfect_crystal_eV": {"r²SCAN": -1.48, "PBEsol": -1.56, "RPBE": -1.3}, "agreement": "The methods agree on the sign. In r²SCAN, PBEsol and RPBE that flux has a lower activation energy along the boundary. They span 0.26 eV, or 17% of the largest."}, "log10_rates": {"about": "The common logarithm of (kT/h) exp(−E/kT), per second, with that activation energy as E. The prefactor is assumed, and entropies and correlation are left out, so it may be off by a few powers of ten.", "at_100_C": {"easiest direction": {"r²SCAN": 3.7, "PBEsol": 4.1, "RPBE": 5.2, "spread": 1.5}, "perfect crystal": {"r²SCAN": -11.7, "PBEsol": -12.4, "RPBE": -8.2, "spread": 4.2}}, "at_400_C": {"easiest direction": {"r²SCAN": 8.1, "PBEsol": 8.3, "RPBE": 8.9, "spread": 0.8}, "perfect crystal": {"r²SCAN": -0.5, "PBEsol": -0.9, "RPBE": 1.5, "spread": 2.4}}}}, "structures": {"of": "Si as an interstitial, or on a site beside an interstitial Cu atom, at the boundary, relaxed in r²SCAN", "cell_A": [[7.1513, 5.6536, 0.0], [-7.1513, 5.6536, 0.0], [0.0, 0.0, 23.2678]], "boundary_at_z_A": 11.63, "symbols": "Cu Cu Cu Cu Cu Cu Cu Cu Cu Cu Cu Cu Cu Cu Cu Cu Cu Cu Cu Cu Cu Cu Cu Cu Cu Cu Cu Cu Cu Cu Cu Cu Cu Cu Cu Cu Cu Cu Cu Cu Cu Cu Cu Cu Cu Cu Cu Cu Cu Cu Cu Cu Cu Cu Cu Cu Cu Cu Cu Cu Cu Cu Cu Cu Cu Cu Cu Cu Cu Cu Cu Cu Cu Cu Cu Cu Cu Cu Cu Cu Cu Cu Cu Cu Cu Cu Cu Cu Cu Cu Cu Cu Cu Cu Cu Cu Cu Cu Cu Cu Cu Cu Cu Cu Cu Cu Cu Cu Cu Cu Cu Cu Cu Cu Cu Cu Cu Cu Cu Cu Cu Cu Cu Cu Cu Cu Cu Cu Cu Cu Cu Cu Cu Cu Cu Cu Cu Cu Cu Cu Cu Cu Cu Cu Cu Cu Cu Cu Cu Cu Cu Cu Cu Cu Cu Cu Cu Cu Cu Cu Si", "lowest_form_A": [[-0.89, 10.37, 0.0], [-2.68, 6.55, 0.0], [-2.68, 8.78, 1.15], [-0.89, 7.06, 1.56], [-0.89, 7.06, 21.7], [-2.68, 8.78, 22.12], [2.68, 4.71, 0.0], [0.89, 0.9, 0.0], [0.89, 3.13, 1.15], [2.68, 1.4, 1.56], [2.68, 1.4, 21.7], [0.89, 3.13, 22.12], [2.68, 10.37, 0.0], [0.89, 6.55, 0.0], [0.89, 8.78, 1.15], [2.68, 7.06, 1.56], [2.68, 7.06, 21.7], [0.89, 8.78, 22.12], [6.26, 10.37, 0.0], [4.47, 6.55, 0.0], [4.47, 8.78, 1.15], [6.26, 7.06, 1.56], [6.26, 7.06, 21.7], [4.47, 8.78, 22.12], [-2.68, 11.01, 2.1], [-0.89, 9.35, 2.7], [-2.68, 7.61, 3.28], [-0.9, 5.93, 3.82], [-2.68, 9.89, 4.38], [-0.9, 8.19, 4.96], [-2.68, 6.49, 5.53], [-0.88, 10.46, 6.05], [-2.68, 8.76, 6.66], [-0.91, 7.05, 7.23], [-2.68, 11.05, 7.7], [-0.87, 9.34, 8.29], [-2.68, 7.61, 8.96], [-0.88, 5.9, 9.51], [-2.68, 10.03, 9.86], [-0.75, 8.12, 10.45], [-2.68, 6.32, 11.61], [-0.74, 8.12, 12.82], [-2.68, 10.03, 13.41], [-0.88, 5.9, 13.75], [-2.67, 7.61, 14.3], [-0.87, 9.34, 14.97], [-2.68, 11.05, 15.57], [-0.91, 7.05, 16.03], [-2.68, 8.75, 16.61], [-0.88, 10.46, 17.21], [-2.68, 6.49, 17.74], [-0.9, 8.19, 18.31], [-2.68, 9.89, 18.89], [-0.9, 5.93, 19.45], [-2.68, 7.61, 19.98], [-0.89, 9.35, 20.57], [-2.68, 11.01, 21.17], [0.89, 5.36, 2.09], [2.68, 3.7, 2.7], [0.9, 1.95, 3.28], [2.69, 0.27, 3.82], [0.89, 4.24, 4.37], [2.69, 2.54, 4.96], [0.91, 0.84, 5.52], [2.68, 4.8, 6.06], [0.89, 3.1, 6.62], [2.71, 1.4, 7.23], [0.88, 5.35, 7.76], [2.67, 3.69, 8.3], [0.88, 1.94, 8.84], [2.68, 0.24, 9.51], [0.91, 4.25, 10.04], [2.54, 2.46, 10.45], [0.83, 0.85, 11.65], [2.77, 4.74, 11.63], [2.55, 2.47, 12.82], [0.91, 4.25, 13.22], [2.68, 0.24, 13.76], [0.89, 1.94, 14.42], [2.67, 3.69, 14.97], [0.88, 5.35, 15.5], [2.7, 1.4, 16.03], [0.89, 3.1, 16.65], [2.68, 4.8, 17.21], [0.91, 0.84, 17.74], [2.69, 2.53, 18.31], [0.89, 4.24, 18.9], [2.69, 0.28, 19.45], [0.9, 1.95, 19.98], [2.68, 3.69, 20.57], [0.89, 5.36, 21.18], [0.9, 11.01, 2.09], [2.68, 9.35, 2.69], [0.89, 7.61, 3.28], [2.67, 5.93, 3.81], [0.9, 9.89, 4.37], [2.68, 8.19, 4.95], [0.88, 6.49, 5.52], [2.7, 10.45, 6.08], [0.9, 8.76, 6.62], [2.69, 7.05, 7.19], [0.91, 11.01, 7.76], [2.7, 9.32, 8.33], [0.91, 7.6, 8.84], [2.64, 5.95, 9.49], [0.88, 9.91, 10.04], [2.63, 8.15, 10.48], [0.96, 6.5, 11.64], [2.63, 10.35, 11.63], [2.63, 8.15, 12.79], [0.89, 9.91, 13.23], [2.64, 5.95, 13.78], [0.91, 7.6, 14.43], [2.7, 9.32, 14.94], [0.91, 11.01, 15.5], [2.69, 7.05, 16.07], [0.9, 8.76, 16.65], [2.7, 10.45, 17.19], [0.88, 6.49, 17.74], [2.69, 8.19, 18.32], [0.9, 9.89, 18.9], [2.68, 5.93, 19.46], [0.89, 7.61, 19.98], [2.68, 9.35, 20.58], [0.9, 11.01, 21.18], [4.47, 11.01, 2.09], [6.26, 9.35, 2.69], [4.47, 7.61, 3.27], [6.27, 5.93, 3.81], [4.47, 9.89, 4.38], [6.26, 8.19, 4.95], [4.47, 6.5, 5.48], [6.25, 10.45, 6.08], [4.47, 8.75, 6.65], [6.25, 7.05, 7.19], [4.47, 11.01, 7.81], [6.25, 9.32, 8.33], [4.47, 7.57, 8.94], [6.3, 5.95, 9.49], [4.47, 9.84, 10.09], [6.32, 8.14, 10.48], [4.47, 6.69, 11.63], [6.31, 10.34, 11.63], [6.31, 8.14, 12.79], [4.47, 9.84, 13.18], [6.3, 5.95, 13.78], [4.47, 7.57, 14.33], [6.25, 9.32, 14.94], [4.47, 11.01, 15.46], [6.26, 7.05, 16.07], [4.47, 8.75, 16.62], [6.25, 10.45, 17.19], [4.47, 6.5, 17.78], [6.26, 8.19, 18.32], [4.47, 9.89, 18.89], [6.27, 5.93, 19.46], [4.47, 7.61, 20.0], [6.26, 9.35, 20.58], [4.47, 11.01, 21.18], [-0.97, 10.4, 11.63], [-2.68, 8.61, 11.64]], "top_of_the_easiest_route_A": [[-0.89, 10.37, 0.0], [-2.68, 6.55, 0.0], [-2.68, 8.78, 1.15], [-0.89, 7.06, 1.56], [-0.89, 7.06, 21.7], [-2.68, 8.78, 22.12], [2.68, 4.71, 0.0], [0.89, 0.9, 0.0], [0.89, 3.13, 1.15], [2.68, 1.4, 1.56], [2.68, 1.4, 21.7], [0.89, 3.13, 22.12], [2.68, 10.37, 0.0], [0.89, 6.55, 0.0], [0.89, 8.78, 1.15], [2.68, 7.06, 1.56], [2.68, 7.06, 21.7], [0.89, 8.78, 22.12], [6.26, 10.37, 0.0], [4.47, 6.55, 0.0], [4.47, 8.78, 1.15], [6.26, 7.06, 1.56], [6.26, 7.06, 21.7], [4.47, 8.78, 22.12], [-2.68, 11.02, 2.1], [-0.89, 9.38, 2.69], [-2.68, 7.64, 3.29], [-0.89, 5.97, 3.83], [-2.68, 9.94, 4.38], [-0.89, 8.25, 4.96], [-2.66, 6.56, 5.54], [-0.89, 10.53, 6.08], [-2.67, 8.85, 6.64], [-0.88, 7.16, 7.23], [-2.69, 11.13, 7.72], [-0.87, 9.44, 8.38], [-2.64, 7.77, 8.87], [-0.86, 6.23, 9.78], [-2.74, 10.2, 9.91], [0.35, 8.32, 11.08], [-2.75, 6.3, 11.92], [-0.94, 7.94, 12.97], [-2.62, 9.79, 13.25], [-0.9, 5.74, 13.86], [-2.72, 7.47, 14.47], [-0.9, 9.25, 15.02], [-2.67, 10.93, 15.5], [-0.89, 6.96, 16.08], [-2.69, 8.68, 16.67], [-0.9, 10.39, 17.23], [-2.69, 6.42, 17.75], [-0.89, 8.13, 18.32], [-2.68, 9.84, 18.91], [-0.9, 5.89, 19.45], [-2.68, 7.57, 19.99], [-0.89, 9.33, 20.58], [-2.68, 11.0, 21.18], [0.9, 5.37, 2.1], [2.68, 3.72, 2.7], [0.9, 1.98, 3.28], [2.7, 0.32, 3.82], [0.89, 4.28, 4.38], [2.69, 2.6, 4.97], [0.91, 0.91, 5.51], [2.66, 4.88, 6.08], [0.89, 3.18, 6.66], [2.71, 1.49, 7.23], [0.84, 5.47, 7.84], [2.64, 3.8, 8.31], [0.92, 2.01, 8.92], [2.82, 0.39, 9.55], [0.88, 4.32, 10.1], [2.67, 2.6, 10.46], [0.9, 0.96, 11.64], [2.78, 4.7, 11.66], [2.76, 2.39, 12.79], [0.95, 4.06, 13.23], [2.64, 0.16, 13.8], [0.92, 1.84, 14.36], [2.7, 3.57, 14.96], [0.91, 5.24, 15.51], [2.66, 1.3, 16.09], [0.9, 3.01, 16.64], [2.68, 4.72, 17.21], [0.88, 0.77, 17.76], [2.68, 2.48, 18.33], [0.89, 4.19, 18.89], [2.68, 0.24, 19.45], [0.89, 1.92, 19.99], [2.68, 3.67, 20.57], [0.89, 5.34, 21.18], [0.9, 11.02, 2.09], [2.69, 9.38, 2.69], [0.9, 7.64, 3.29], [2.68, 5.97, 3.82], [0.9, 9.95, 4.37], [2.69, 8.25, 4.96], [0.89, 6.56, 5.54], [2.72, 10.54, 6.07], [0.9, 8.86, 6.62], [2.68, 7.14, 7.21], [0.92, 11.13, 7.71], [2.74, 9.46, 8.3], [0.91, 7.77, 8.82], [2.57, 6.06, 9.55], [0.97, 10.22, 9.9], [2.71, 8.27, 10.43], [0.95, 6.24, 12.01], [2.58, 10.34, 11.66], [2.59, 8.04, 12.76], [0.82, 9.77, 13.24], [2.72, 5.82, 13.81], [0.91, 7.47, 14.43], [2.66, 9.22, 14.95], [0.88, 10.92, 15.51], [2.69, 6.96, 16.08], [0.9, 8.67, 16.65], [2.67, 10.37, 17.2], [0.89, 6.42, 17.76], [2.68, 8.13, 18.32], [0.9, 9.84, 18.91], [2.68, 5.89, 19.46], [0.89, 7.57, 19.99], [2.68, 9.33, 20.57], [0.9, 11.0, 21.18], [4.47, 11.02, 2.1], [6.26, 9.37, 2.69], [4.47, 7.64, 3.28], [6.26, 5.96, 3.82], [4.48, 9.94, 4.38], [6.26, 8.25, 4.95], [4.47, 6.56, 5.5], [6.27, 10.52, 6.09], [4.49, 8.83, 6.66], [6.27, 7.15, 7.21], [4.54, 11.13, 7.83], [6.27, 9.44, 8.38], [4.47, 7.66, 8.91], [6.27, 6.06, 9.46], [4.51, 9.97, 10.09], [6.27, 8.2, 10.5], [4.46, 6.65, 11.61], [6.26, 10.3, 11.71], [6.26, 8.06, 12.8], [4.42, 9.73, 13.21], [6.26, 5.85, 13.77], [4.44, 7.5, 14.34], [6.26, 9.2, 14.96], [4.45, 10.89, 15.5], [6.26, 6.96, 16.05], [4.46, 8.66, 16.63], [6.25, 10.38, 17.19], [4.48, 6.42, 17.76], [6.26, 8.13, 18.31], [4.47, 9.84, 18.89], [6.26, 5.89, 19.47], [4.47, 7.58, 19.99], [6.26, 9.33, 20.57], [4.47, 11.0, 21.18], [-0.91, 10.43, 11.57], [-2.13, 8.36, 11.09]]}, "run_times": ["search for forms and paths on the learned potential PET-MAD, 20 runs (107 to 161 atoms): 2 to 3,763 s each on 8 vCPUs (AMD EPYC).", "search for forms and paths on the learned potential PET-MAD, 2 runs (159 to 161 atoms): 2,248 to 4,802 s each on 16 vCPUs (AMD EPYC).", "r²SCAN relaxations of forms, paths and saddles in the DFT code, 42 runs (107 to 160 atoms): 194 to 1,720 s each on 8 vCPUs (AMD EPYC, Intel Xeon).", "r²SCAN single point, with a search for lower electronic states, in the DFT code, 32 runs (107 to 161 atoms): 30 to 62 s each on one H200.", "PBEsol stresses of the perfect crystal, for its lattice, in the DFT code (1 atoms): 4 s on 16 vCPUs (AMD EPYC).", "PBEsol single point, with a search for lower electronic states, in the DFT code, 11 runs (159 to 161 atoms): 22 to 25 s each on one H200.", "RPBE stresses of the perfect crystal, for its lattice, in the DFT code (1 atoms): 5 s on 16 vCPUs (AMD EPYC).", "RPBE single point, with a search for lower electronic states, in the DFT code, 11 runs (159 to 161 atoms): 23 to 30 s each on one H200.", "r²SCAN relaxations of forms, paths and saddles in the DFT code, 21 runs (161 atoms): 26 to 1,390 s each on 16 vCPUs (AMD EPYC, Intel Xeon).", "r²SCAN single point, with a search for lower electronic states, in the DFT code, 2 runs (108 to 160 atoms): 371 to 796 s each on 16 vCPUs (AMD EPYC).", "PBEsol single point, with a search for lower electronic states, in the DFT code (160 atoms): 453 s on 16 vCPUs (AMD EPYC).", "RPBE single point, with a search for lower electronic states, in the DFT code (160 atoms): 482 s on 16 vCPUs (AMD EPYC).", "PBEsol single point, with a search for lower electronic states, in the DFT code, 5 runs (107 to 108 atoms): 311 to 605 s each on 8 vCPUs (AMD EPYC, Intel Xeon).", "RPBE single point, with a search for lower electronic states, in the DFT code, 5 runs (107 to 108 atoms): 339 to 707 s each on 8 vCPUs (AMD EPYC, Intel Xeon)."]}